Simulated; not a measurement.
{"series": "The ideal strength of B2 crystals in uniaxial strain normal to (1 1 0)", "what_changes": "the crystal", "about": "These values are gathered from the members' own records, and the series may have further members that aren't given here. A pair of members is compared in the methods that have both. The methods disagree on it if two put it in opposite orders, each by more than any stated margin, and it's otherwise too close to tell if one is within that margin. Signs are counted likewise. A percentage is null where the mean size is within the margin. Agreement between methods doesn't show that they're right.", "quantities": [{"quantity": "the peak stress, in GPa", "methods_and_checks": ["The ideal strength is the first peak of the true stress against the engineering strain, along a path that keeps the cell's periodicity and the symmetry that the load leaves. It is an upper bound for a crystal with no defects, and real ones usually fail far below it. Each functional followed its own path in VASP 6.6.1 (a patched build). Values of this sort haven't been checked against measurements."], "members": [{"member": "B2 CoAl", "note": "In r²SCAN the path becomes unstable at about 14.3% strain and 34.7 GPa, which is 87% of its highest stress, by a long elastic wave that runs along about (0, -1, 0) in x, y and z and moves the atoms along (0, 0, 1). Beyond that the crystal would leave this path. It may fail there, or turn into a less symmetric form that carries more, which wasn't followed. At the highest stress, r²SCAN has a state with moments of up to 0.7 μB that is 33.9 meV an atom lower. On the same structure its stress is about 36.9 GPa, against 39.7 without spin. That order isn't included.", "r2SCAN": 39.7, "PBEsol": 37.4, "RPBE": 32.1}, {"member": "B2 NiAl", "note": "In r²SCAN the path becomes unstable at about 11.5% strain and 24.8 GPa, which is 81% of its highest stress, by a soft phonon at q = (0.5, 0.5, 0). Beyond that the crystal would leave this path. It may fail there, or turn into a less symmetric form that carries more, which wasn't followed.", "r2SCAN": 30.5, "PBEsol": 28.9, "RPBE": 24.3}, {"member": "B2 RuAl", "note": "In r²SCAN the path becomes unstable at about 17.3% strain and 36.1 GPa, which is 92% of its highest stress, by a soft phonon at q = (0, 0, 0.5). Beyond that the crystal would leave this path. It may fail there, or turn into a less symmetric form that carries more, which wasn't followed. At the highest stress, r²SCAN has a state with moments of up to 0.48 μB that is 15.3 meV an atom lower. On the same structure its stress is about 37.3 GPa, against 39.2 without spin.", "r2SCAN": 39.2, "PBEsol": 38.3, "RPBE": 33.2}, {"member": "B2 RuSi", "note": "In r²SCAN the path becomes unstable at about 7.1% strain and 22.7 GPa, which is 62% of its highest stress, by a soft phonon at Γ. Beyond that the crystal would leave this path. It may fail there, or turn into a less symmetric form that carries more, which wasn't followed.", "r2SCAN": 36.7, "PBEsol": 38.4, "RPBE": 32.5}], "agreement": {"margin": 0.2, "all methods": {"on_each_member's_sign": {"agree": 4, "disagree": 0}, "on_each_pair's_order": {"agree": 3, "disagree": 2, "too_close_to_tell": 1}}, "PBEsol against r2SCAN": {"on_each_member's_sign": {"agree": 4, "disagree": 0}, "on_each_pair's_order": {"agree": 3, "disagree": 2, "too_close_to_tell": 1}, "mean_difference": -0.775, "mean_absolute_difference_as_percent_of_the_mean_size": 4.4, "mean_absolute_difference_in_changes_between_members_as_percent_of_their_mean_size": 42.2}, "RPBE against r2SCAN": {"on_each_member's_sign": {"agree": 4, "disagree": 0}, "on_each_pair's_order": {"agree": 4, "disagree": 2}, "mean_difference": -6.0, "mean_absolute_difference_as_percent_of_the_mean_size": 16.4, "mean_absolute_difference_in_changes_between_members_as_percent_of_their_mean_size": 34.6}}}, {"quantity": "the strain at the peak, in per cent", "methods_and_checks": ["The ideal strength is the first peak of the true stress against the engineering strain, along a path that keeps the cell's periodicity and the symmetry that the load leaves. It is an upper bound for a crystal with no defects, and real ones usually fail far below it. Each functional followed its own path in VASP 6.6.1 (a patched build). Values of this sort haven't been checked against measurements."], "members": [{"member": "B2 CoAl", "note": "In r²SCAN the path becomes unstable at about 14.3% strain and 34.7 GPa, which is 87% of its highest stress, by a long elastic wave that runs along about (0, -1, 0) in x, y and z and moves the atoms along (0, 0, 1). Beyond that the crystal would leave this path. It may fail there, or turn into a less symmetric form that carries more, which wasn't followed. At the highest stress, r²SCAN has a state with moments of up to 0.7 μB that is 33.9 meV an atom lower. On the same structure its stress is about 36.9 GPa, against 39.7 without spin. That order isn't included.", "r2SCAN": 24.0, "PBEsol": 24.0, "RPBE": 24.0}, {"member": "B2 NiAl", "note": "In r²SCAN the path becomes unstable at about 11.5% strain and 24.8 GPa, which is 81% of its highest stress, by a soft phonon at q = (0.5, 0.5, 0). Beyond that the crystal would leave this path. It may fail there, or turn into a less symmetric form that carries more, which wasn't followed.", "r2SCAN": 21.0, "PBEsol": 21.0, "RPBE": 21.0}, {"member": "B2 RuAl", "note": "In r²SCAN the path becomes unstable at about 17.3% strain and 36.1 GPa, which is 92% of its highest stress, by a soft phonon at q = (0, 0, 0.5). Beyond that the crystal would leave this path. It may fail there, or turn into a less symmetric form that carries more, which wasn't followed. At the highest stress, r²SCAN has a state with moments of up to 0.48 μB that is 15.3 meV an atom lower. On the same structure its stress is about 37.3 GPa, against 39.2 without spin.", "r2SCAN": 24.0, "PBEsol": 27.0, "RPBE": 24.0}, {"member": "B2 RuSi", "note": "In r²SCAN the path becomes unstable at about 7.1% strain and 22.7 GPa, which is 62% of its highest stress, by a soft phonon at Γ. Beyond that the crystal would leave this path. It may fail there, or turn into a less symmetric form that carries more, which wasn't followed.", "r2SCAN": 21.0, "PBEsol": 24.0, "RPBE": 21.0}], "agreement": {"margin": 2.0, "all methods": {"on_each_member's_sign": {"agree": 4, "disagree": 0}, "on_each_pair's_order": {"agree": 3, "disagree": 0, "too_close_to_tell": 3}}, "PBEsol against r2SCAN": {"on_each_member's_sign": {"agree": 4, "disagree": 0}, "on_each_pair's_order": {"agree": 3, "disagree": 0, "too_close_to_tell": 3}, "mean_difference": 1.5, "mean_absolute_difference_as_percent_of_the_mean_size": 6.7, "mean_absolute_difference_in_changes_between_members_as_percent_of_their_mean_size": null}, "RPBE against r2SCAN": {"on_each_member's_sign": {"agree": 4, "disagree": 0}, "on_each_pair's_order": {"agree": 4, "disagree": 0, "too_close_to_tell": 2}, "mean_difference": 0.0, "mean_absolute_difference_as_percent_of_the_mean_size": 0.0, "mean_absolute_difference_in_changes_between_members_as_percent_of_their_mean_size": null}}}]}